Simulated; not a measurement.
{"formula": "Ta3IrAl2C", "space_group": "Fd-3m", "property": "plasma frequency and Fermi velocity", "method": {"name": "r²SCAN", "program": "The DFT code and BoltzTraP2 26.3.1", "known_error": "In our tests on 28 metals, its plasma frequencies missed the measured ones by 13% in the median and were mostly too high, most of all in the magnets Fe and FeSn, at 1.7 and 2.6 times the measured."}, "notes": ["BoltzTraP2 interpolated the bands from 145 irreducible k-points. The sums over the Fermi surface are at 300 K, without spin–orbit coupling. The plasma frequency is Drude's, unscreened. All electrons are taken to have one mean free path λ, which isn't calculated. Correlations that make electrons heavier are left out."], "values": {"plasma_frequency_eV": 2.61, "rms_fermi_velocity_1e5_m_per_s": 3.4, "resistivity_times_mean_free_path_1e-16_ohm_m2": 27.0}, "structure": {"origin_choice": 2, "cell": {"a": 11.691}, "sites": [["Ta", "48f", 0.4384, 0.125, 0.125], ["Ir", "16c", 0, 0, 0], ["Al", "32e", 0.2082, 0.2082, 0.2082], ["C", "16d", 0.5, 0.5, 0.5]], "relaxed_in": "r²SCAN", "starting_structure": "a guess, made by putting other elements into another crystal's structure, and relaxing or resizing it with learned potentials"}, "ground_state": {"method": "r²SCAN", "program": "dft", "energy_above_hull_meV_per_atom": 0, "magnetic_order": "none"}, "notes_on_the_results": {"notes": ["On their own k-mesh, these sums have 0.32 states per eV and atom at the Fermi level."]}, "run_times": {"this_property": ["r²SCAN single point with band energies, 7 runs (28 atoms, 5×5×5 k-mesh): from 8 s (bands at 16 k-points) to 62 s (bands at 320 k-points) on 16 vCPUs (AMD EPYC), summing to 3.8 min.", "BoltzTraP2, band interpolation and Boltzmann transport, 4 runs (28 atoms): from 3 s (8 bands, 16 irreducible k-points) to 4 s (9 bands, 145 irreducible k-points) on 4 vCPUs (AMD EPYC), summing to 14 s.", "Together these used 61 vCPU-minutes."]}}